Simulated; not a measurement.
{"material": "P-62m TaN(10-11) on I4mm BaSrTi₂O₆(100) [perovskite (110)]", "family": "metals on semiconductors and insulators", "design": {"substrate": "BaSrTi2O6", "film": "TaN", "fit": 1}, "method": "One abrupt interface between two stoichiometric slabs in vacuum, at 0 K, with the film strained to the substrate. Indices are on the axes of each space group's standard setting. Each crystal was relaxed beforehand in r²SCAN+rVV10 in VASP. The learned potential PET-MAD ranked its faces and endings, and with D3 chose the arrangement, and but for magnetic metals and some other magnets set the film's thinning and inner displacements and each slab's far face, which DFT holds as they are. r²SCAN+rVV10 in our DFT code (PAW, 480 eV, dipole correction) relaxed up to 6 Å on each side of the interface, and the same atoms of each slab alone, for up to three pairs of endings. The values are those of the pair with the highest work of separation less the cost of its two cuts, which is the potential's less what the bare slabs gain in DFT. Band edges are those of the unstrained bulk crystals in HSE06, plus any spin–orbit shift from r²SCAN in VASP, lined up by the atoms' potentials in each slab's middle, and followed to the interface along any field there.", "check_against_measurements": {"summary": "The barriers were compared with published measurements on 249 pairs, whatever face was measured and with a pair's two barriers related by its measured gap, and were 0.45 eV off for electrons and 0.53 for holes (root mean square), with the largest misses on wide gaps. Their differences between two substrates under one metal beat predicting none, though for electrons only narrowly without the gaps of over 5 eV, but those between two metals on one substrate didn't: they were 0.44 eV off against 0.38, though 70% of those measured at 0.2 eV or more had the right sign. The works were compared with those of 62 pairs, mostly from liquid drops on ceramics or glass and then raised by 28% (the median by which the solid metals' calculated surface energies exceed their liquids' measured surface tensions), and were 0.76 J/m² too high on average, most of all on nitrides, SiC and diamond, and their differences were worse than predicting none (1.04 against 0.54 J/m²). The dipole is unchecked. Where two metals' barriers were calculated to differ by 0.65 eV or more, the measured difference was typically a third of that, so a ranking of metals is the calculation's, and may not hold in real contacts. The 25 electron barriers that were calculated at 0.6 eV or less, with 1.5 eV or more for holes, were 0.5 eV too low on average. About a fifth of the library was added after this comparison: most of its magnets, ordered alloys and semimetals, every crystal of over 24 atoms, and those with Pr, Nd or a noble gas. Eleven electron barriers with those metals, seven of them Cr's, were then 0.77 eV off, or 0.43 without Cr on BN, which was 2.2 eV too low. Three more were stopped unfinished.", "properties": {"electron barrier": {"bar": "missed, with an error in a change of substrate of 0.63 eV, against a bar of 0.40 and 1.31 for predicting no change", "least_change_taken_as_resolved": "0.65 eV"}, "hole barrier": {"bar": "missed, with an error in a change of substrate of 0.80 eV, against a bar of 0.40 and 1.71 for predicting no change", "least_change_taken_as_resolved": "0.8 eV"}}, "failed": {"a barrier's change between two metals on one substrate": "an error of 0.44 eV, against a bar of 0.40 and 0.38 for predicting no change", "work of separation": "an error in a change of 1.04 J/m², against a bar of 0.45 and 0.54 for predicting no change"}}, "known_limit": "Against measurements of liquid metals on crystals with a gap, this method's works of separation did worse than predicting no change. They are those of ideal, clean faces, and can be many times the measured ones, above all on diamond, SiC and nitrides. Our DFT code often warns that a k-mesh, which is shifted off Γ, lacks the crystal's symmetry. For 107 bulk crystals with that warning, the HSE06 gaps were within 0.1 eV of VASP's. Its effect on the slabs is untested.", "warnings": ["BaSrTi₂O₆ is a small ordered cell, which stands for a crystal whose mixed atoms are usually disordered. Its gap and band edges may differ from a random one's by a few tenths of an eV.", "Nothing tests how far the two crystals would react in time, or whether this interface could be grown. Other faces, endings or oxygen contents can give very different values."], "caution": "Some of these results are doubtful; see the notes after them.", "substrate": {"formula": "BaSrTi2O6", "space_group": "I4mm", "lattice_lengths_A": [5.577, 5.577, 7.928], "face": "(100)", "cells_in_the_ending": 1, "outer_planes_before_relaxing": "O₂, BaSrTi₂O₂ at 1.4 Å, O₄ at 2.8 Å (the cut goes through a plane of O₄, and leaves it partly filled, with O₂)", "on_the_relaxed_bare_face": "each element's outermost atom lies at a depth of 0.0 Å for O, 0.9 Å for Ba, 1.1 Å for Sr and 1.2 Å for Ti", "hse06_gap_eV": 3.31, "r2scan_rvv10_gap_without_spin_orbit_coupling_eV": 2.23, "spin_orbit_coupling_included": true, "bare_ionisation_energy_eV": 7.02, "bare_electron_affinity_eV": 3.72}, "film": {"formula": "TaN", "space_group": "P-62m", "lattice_lengths_A": [5.193, 5.193, 2.905], "face": "(10-11)", "cells_in_the_ending": 1, "outer_planes_before_relaxing": "N, Ta at 0.6 Å, TaN at 1.0 Å, Ta at 1.4 Å", "on_the_relaxed_bare_face": "each element's outermost atom lies at a depth of 0.0 Å for N and 0.5 Å for Ta", "note": "The lattice lengths are the unstrained crystal's, and the bare levels the strained film's.", "bare_work_function_eV": 3.99}, "fit": "3 cells of TaN(10-11) on 2 of BaSrTi₂O₆(100), with [1-10-1] along [011], in 88.4 Å² and 230 atoms; the film is strained by +4.2% and +1.8% in the plane and −1.4% along its normal", "values": {"electron_barrier_eV": 0.03, "hole_barrier_eV": 3.28, "work_of_separation_J_per_m2": 2.22, "shortest_distance_across_A": 1.93, "interface_dipole_eV": 0.25}, "standard_errors": {"electron_barrier_eV": 0.2, "hole_barrier_eV": 0.2, "interface_dipole_eV": 0.2}, "definitions": {"electron_barrier_eV": "The substrate's conduction edge less the Fermi level.", "hole_barrier_eV": "The Fermi level less the substrate's valence edge.", "work_of_separation_J_per_m2": "The energy to part the interface into two relaxed slabs, with the film still strained.", "shortest_distance_across_A": "The shortest distance between an atom of the substrate and one of the film.", "interface_dipole_eV": "How far joining raises the film's levels against the substrate's, from where a common vacuum level puts them.", "standard_errors": "Rough allowances for tied endings, a field in a slab, charge in r²SCAN's bands or a semimetal's gap on the k-mesh. They aren't statistical, and leave out the method's own error."}, "search": ["the learned potential PET-MAD, with D3's dispersion, relaxed 32 placings, and has a work of separation of 2.19 J/m² for this one", "BaSrTi₂O₆ ends, before relaxing and in one cell of its face, in O₂, BaSrTi₂O₂ at 1.4 Å, O₄ at 2.8 Å (the cut goes through a plane of O₄, and leaves it partly filled, with O₂)", "TaN ends, before relaxing and in one cell of its face, in N, Ta at 0.6 Å, TaN at 1.0 Å, Ta at 1.4 Å", "BaSrTi₂O₆'s indices are on its ordered cell's axes, and its (100) is the (110) face of its parent perovskite"], "other_endings": [], "bonding": "shortest distance across 1.93 Å (Ta–O, the film's atom first); contacts within 1.17 times their covalent radii and 0.7 Å of both atoms' shortest: Ta–O 9.0 per nm² at 1.93–2.38 Å, N–Sr 2.3 per nm² at 2.58–3.06 Å, N–Ba 3.4 per nm² at 2.62–3.10 Å, Ta–Sr 1.1 per nm² at 3.41 Å, Ta–Ba 1.1 per nm² at 3.64 Å, Ta–Ti 1.1 per nm² at 3.75 Å", "structure": {"cell_A": [[5.577, 7.928, 0.0], [-5.577, 7.928, 0.0], [0.0, 0.0, 44.8]], "symbols": "O O Ba Sr Ti Ti O O O O O O Ba Sr Ti Ti O O O O O O Ba Sr Ti Ti O O O O O O Ba Sr Ti Ti O O O O O O Ba Sr Ti Ti O O O O O O Ba Sr Ti Ti O O O O O O Ba Sr Ti Ti O O O O O O Ba Sr Ti Ti O O O O O O Ba Sr Ti Ti O O O O O O Ba Sr Ti Ti O O O O O O Ba Sr Ti Ti O O O O O O Ba Sr Ti Ti O O O O O O Ba Sr Ti Ti O O O O O O Ba Sr Ti Ti O O O O N Ta Ta N Ta N N Ta Ta N Ta N N Ta Ta N Ta N N Ta Ta N Ta N N Ta Ta N Ta N N Ta Ta N Ta N N Ta Ta N Ta N N Ta Ta N Ta N N Ta Ta N Ta N N Ta Ta N Ta N N Ta Ta N Ta N N Ta Ta N Ta N N Ta Ta N Ta N N Ta Ta N Ta N N Ta Ta N Ta N", "substrate_atoms": 140, "positions_from_the_learned_potential_A": [[1.21, 2.05, 6.74], [-1.24, 13.71, 6.74], [-0.0, 7.88, 7.66], [-0.03, 3.92, 7.91], [3.04, 5.9, 7.91], [-3.07, 9.89, 7.9], [2.77, 7.87, 7.79], [-2.77, 11.82, 7.9], [4.06, 5.95, 9.4], [1.21, 5.86, 9.1], [-4.08, 9.79, 9.39], [-1.24, 9.83, 9.12], [-2.8, 11.86, 10.67], [2.8, 7.92, 10.66], [-0.06, 1.98, 10.63], [0.05, 5.98, 10.62], [-0.01, 3.87, 10.62], [0.02, 7.84, 10.64], [-4.18, 9.84, 12.03], [-1.4, 9.84, 12.03], [-1.39, 13.8, 12.04], [1.39, 5.87, 12.04], [-0.0, 7.89, 13.43], [0.0, 3.95, 13.43], [2.79, 5.95, 13.43], [-2.79, 9.91, 13.43], [2.79, 7.84, 13.43], [-2.79, 11.81, 13.43], [-1.39, 13.8, 14.82], [1.39, 5.87, 14.82], [-4.18, 9.84, 14.83], [-1.4, 9.84, 14.83], [-2.79, 11.86, 16.22], [2.79, 7.92, 16.22], [0.0, 1.98, 16.22], [0.0, 5.95, 16.22], [0.0, 3.88, 16.22], [-0.0, 7.84, 16.22], [-4.18, 9.84, 17.61], [-1.4, 9.84, 17.61], [-1.39, 13.8, 17.61], [1.39, 5.87, 17.61], [-0.0, 7.89, 19.0], [-0.0, 3.95, 19.0], [2.79, 5.95, 19.0], [-2.79, 9.91, 19.0], [2.79, 7.84, 19.0], [-2.79, 11.81, 19.0], [-1.41, 13.85, 20.47], [1.4, 5.88, 20.47], [-4.12, 9.84, 20.51], [-1.38, 9.83, 20.41], [-2.79, 11.81, 21.85], [2.75, 7.89, 21.64], [-0.02, 1.94, 21.7], [0.01, 5.92, 21.8], [-0.01, 3.88, 21.84], [0.07, 7.85, 21.88], [1.4, 2.02, 23.64], [-1.51, 9.76, 23.16], [-1.37, 13.77, 23.32], [1.33, 5.68, 23.35], [-0.02, 7.83, 24.69], [0.02, 3.89, 24.47], [2.8, 6.07, 24.49], [-2.76, 9.85, 24.94], [2.58, 7.88, 24.14], [-2.66, 11.99, 25.13], [3.67, 6.47, 26.17], [-1.06, 9.98, 25.74], [1.21, 9.98, 6.74], [-1.24, 5.78, 6.74], [-0.0, 15.81, 7.66], [-0.03, 11.84, 7.91], [-2.54, 5.9, 7.91], [2.51, 9.89, 7.9], [-2.81, 7.87, 7.79], [2.8, 11.82, 7.9], [-1.52, 5.95, 9.4], [1.21, 13.79, 9.1], [1.5, 9.79, 9.39], [-1.24, 1.91, 9.12], [2.77, 11.86, 10.67], [-2.78, 7.92, 10.66], [-0.06, 9.91, 10.63], [0.05, 13.91, 10.62], [-0.01, 11.8, 10.62], [0.02, 15.77, 10.64], [1.4, 9.84, 12.03], [4.18, 9.84, 12.03], [-1.39, 5.87, 12.04], [1.39, 13.8, 12.04], [-0.0, 15.82, 13.43], [-0.0, 11.88, 13.43], [-2.79, 5.95, 13.43], [2.79, 9.91, 13.43], [-2.79, 7.84, 13.43], [2.79, 11.81, 13.43], [-1.39, 5.87, 14.82], [1.39, 13.8, 14.82], [1.4, 9.84, 14.83], [4.18, 9.84, 14.83], [2.79, 11.86, 16.22], [-2.79, 7.92, 16.22], [0.0, 9.91, 16.22], [-0.0, 13.88, 16.22], [-0.0, 11.81, 16.22], [0.0, 15.77, 16.22], [1.4, 9.84, 17.61], [4.18, 9.84, 17.61], [-1.39, 5.87, 17.61], [1.39, 13.8, 17.61], [-0.0, 15.82, 19.0], [0.0, 11.88, 19.0], [-2.79, 5.95, 19.0], [2.79, 9.91, 19.0], [-2.79, 7.84, 19.0], [2.79, 11.81, 19.0], [-1.4, 5.91, 20.48], [1.39, 13.82, 20.45], [1.47, 9.83, 20.48], [-1.32, 1.93, 20.38], [2.76, 11.86, 21.72], [-2.77, 7.9, 21.75], [-0.11, 9.86, 21.88], [-0.01, 13.81, 21.75], [-0.04, 11.87, 21.81], [-5.51, 7.89, 21.85], [1.19, 10.02, 23.37], [4.14, 9.83, 23.08], [-1.36, 5.97, 23.33], [1.41, 13.85, 23.31], [5.55, 7.93, 24.53], [0.02, 11.92, 24.74], [-2.81, 5.76, 24.52], [2.79, 9.9, 24.29], [-2.73, 7.79, 25.14], [-2.62, 3.9, 24.48], [-3.73, 5.59, 26.23], [3.76, 9.45, 25.78], [-1.25, 8.2, 38.06], [-2.88, 7.23, 37.46], [0.27, 12.47, 37.19], [0.54, 10.49, 37.29], [-1.55, 4.59, 36.83], [-3.65, 5.52, 36.37], [-2.75, 8.22, 35.73], [-4.66, 7.19, 35.24], [-1.18, 7.18, 34.84], [-1.21, 5.13, 34.83], [2.22, 12.48, 34.45], [0.32, 13.51, 33.9], [1.2, 10.86, 33.36], [-0.73, 4.55, 32.83], [-2.86, 7.2, 32.43], [-2.88, 5.14, 32.42], [0.58, 12.47, 32.03], [-1.35, 8.22, 31.49], [-0.46, 10.84, 30.97], [-2.37, 4.57, 30.42], [-4.52, 7.16, 30.05], [1.08, 13.04, 30.03], [-1.1, 7.2, 29.58], [-3.03, 8.2, 29.11], [-2.08, 5.55, 28.46], [1.52, 12.44, 28.0], [-0.44, 9.85, 27.6], [-0.68, 7.85, 27.57], [-2.87, 7.25, 27.22], [1.21, 10.77, 26.71], [-1.25, 13.48, 38.06], [2.69, 4.58, 37.46], [0.27, 1.9, 37.19], [-5.04, 7.84, 37.29], [-1.55, 9.87, 36.83], [1.93, 2.88, 36.37], [2.83, 5.58, 35.73], [0.92, 4.54, 35.24], [-1.18, 12.47, 34.84], [-1.21, 10.41, 34.83], [-3.36, 9.84, 34.45], [0.32, 2.94, 33.9], [-4.38, 8.22, 33.36], [-0.73, 9.83, 32.83], [2.72, 4.55, 32.43], [-2.88, 10.43, 32.42], [0.59, 1.91, 32.04], [-1.34, 13.49, 31.49], [5.13, 8.21, 30.96], [-2.39, 9.83, 30.39], [1.09, 4.58, 30.0], [1.07, 2.52, 30.03], [-1.06, 12.41, 29.6], [2.64, 5.59, 29.01], [-2.11, 10.8, 28.47], [-4.17, 9.82, 28.01], [-0.67, 14.89, 27.72], [-0.55, 12.83, 27.6], [2.78, 4.44, 27.15], [-4.81, 8.08, 27.05], [-1.25, 2.91, 38.06], [2.69, 9.87, 37.46], [0.27, 7.19, 37.19], [0.54, 5.2, 37.29], [4.03, 7.23, 36.83], [1.93, 8.16, 36.37], [2.83, 10.86, 35.73], [0.92, 9.83, 35.24], [-1.18, 1.9, 34.84], [4.37, 7.77, 34.83], [2.22, 7.2, 34.45], [0.32, 8.22, 33.9], [1.2, 5.57, 33.36], [4.85, 7.19, 32.83], [2.72, 9.84, 32.43], [2.7, 7.79, 32.42], [0.57, 7.19, 32.02], [-1.34, 2.94, 31.52], [-0.46, 5.58, 30.94], [3.21, 7.18, 30.41], [1.07, 9.83, 30.07], [1.06, 7.77, 30.03], [-1.06, 1.93, 29.67], [2.61, 10.88, 29.16], [3.47, 8.18, 28.55], [1.41, 7.2, 28.05], [-0.39, 4.61, 27.72], [-0.57, 2.65, 27.75], [2.76, 9.81, 27.38], [1.06, 5.59, 26.67]], "relaxed_positions_A": [[1.21, 2.05, 6.74], [-1.24, 13.71, 6.74], [-0.0, 7.88, 7.66], [-0.03, 3.92, 7.91], [3.04, 5.9, 7.91], [-3.07, 9.89, 7.9], [2.77, 7.87, 7.79], [-2.77, 11.82, 7.9], [4.06, 5.95, 9.4], [1.21, 5.86, 9.1], [-4.08, 9.79, 9.39], [-1.24, 9.83, 9.12], [-2.8, 11.86, 10.67], [2.8, 7.92, 10.66], [-0.06, 1.98, 10.63], [0.05, 5.98, 10.62], [-0.01, 3.87, 10.62], [0.02, 7.84, 10.64], [-4.18, 9.84, 12.03], [-1.4, 9.84, 12.03], [-1.39, 13.8, 12.04], [1.39, 5.87, 12.04], [0.0, 7.89, 13.43], [0.0, 3.95, 13.43], [2.79, 5.95, 13.43], [-2.79, 9.91, 13.43], [2.79, 7.84, 13.43], [-2.79, 11.81, 13.43], [-1.39, 13.8, 14.82], [1.39, 5.87, 14.82], [-4.18, 9.84, 14.83], [-1.4, 9.84, 14.83], [-2.79, 11.86, 16.22], [2.79, 7.92, 16.22], [0.0, 1.98, 16.22], [0.0, 5.95, 16.22], [0.0, 3.88, 16.22], [0.0, 7.84, 16.22], [-4.18, 9.84, 17.61], [-1.4, 9.84, 17.61], [-1.39, 13.8, 17.61], [1.39, 5.87, 17.61], [0.0, 7.89, 19.0], [0.0, 3.95, 19.0], [2.79, 5.95, 19.0], [-2.79, 9.91, 19.0], [2.79, 7.84, 19.0], [-2.79, 11.81, 19.0], [-1.41, 13.84, 20.47], [1.4, 5.9, 20.48], [-4.13, 9.84, 20.5], [-1.38, 9.83, 20.44], [-2.8, 11.83, 21.81], [2.79, 7.86, 21.61], [-0.0, 1.94, 21.72], [-0.0, 5.91, 21.81], [-0.03, 3.9, 21.81], [0.05, 7.87, 21.91], [1.31, 2.03, 23.54], [-1.61, 9.77, 23.22], [-1.39, 13.74, 23.35], [1.31, 5.67, 23.38], [-0.06, 7.8, 24.76], [-0.04, 3.89, 24.47], [2.79, 6.05, 24.5], [-2.7, 9.85, 24.7], [2.57, 7.87, 24.09], [-2.73, 11.98, 25.16], [3.54, 6.49, 26.21], [-1.18, 10.02, 25.82], [1.21, 9.98, 6.74], [-1.24, 5.78, 6.74], [-0.0, 15.81, 7.66], [-0.03, 11.84, 7.91], [-2.54, 5.9, 7.91], [2.51, 9.89, 7.9], [-2.81, 7.87, 7.79], [2.8, 11.82, 7.9], [-1.52, 5.95, 9.4], [1.21, 13.79, 9.1], [1.5, 9.79, 9.39], [-1.24, 1.91, 9.12], [2.77, 11.86, 10.67], [-2.78, 7.92, 10.66], [-0.06, 9.91, 10.63], [0.05, 13.91, 10.62], [-0.01, 11.8, 10.62], [0.02, 15.77, 10.64], [1.4, 9.84, 12.03], [4.18, 9.84, 12.03], [-1.39, 5.87, 12.04], [1.39, 13.8, 12.04], [0.0, 15.82, 13.43], [0.0, 11.88, 13.43], [-2.79, 5.95, 13.43], [2.79, 9.91, 13.43], [-2.79, 7.84, 13.43], [2.79, 11.81, 13.43], [-1.39, 5.87, 14.82], [1.39, 13.8, 14.82], [1.4, 9.84, 14.83], [4.18, 9.84, 14.83], [2.79, 11.86, 16.22], [-2.79, 7.92, 16.22], [0.0, 9.91, 16.22], [0.0, 13.88, 16.22], [0.0, 11.81, 16.22], [0.0, 15.77, 16.22], [1.4, 9.84, 17.61], [4.18, 9.84, 17.61], [-1.39, 5.87, 17.61], [1.39, 13.8, 17.61], [0.0, 15.82, 19.0], [0.0, 11.88, 19.0], [-2.79, 5.95, 19.0], [2.79, 9.91, 19.0], [-2.79, 7.84, 19.0], [2.79, 11.81, 19.0], [-1.41, 5.92, 20.49], [1.39, 13.82, 20.45], [1.42, 9.83, 20.51], [-1.35, 1.93, 20.39], [2.77, 11.88, 21.74], [-2.78, 7.87, 21.73], [-0.02, 9.85, 21.8], [0.0, 13.8, 21.76], [-0.03, 11.85, 21.82], [-5.55, 7.89, 21.83], [1.11, 10.01, 23.42], [4.11, 9.85, 23.09], [-1.39, 5.94, 23.36], [1.39, 13.88, 23.31], [5.54, 7.92, 24.51], [-0.0, 11.9, 24.71], [-2.84, 5.72, 24.58], [2.76, 9.82, 24.27], [-2.81, 7.9, 25.14], [-2.71, 3.88, 24.52], [-3.91, 5.66, 26.24], [3.66, 9.46, 25.82], [-1.4, 8.23, 38.11], [-3.04, 7.26, 37.51], [0.11, 12.51, 37.24], [0.38, 10.52, 37.34], [-1.7, 4.62, 36.88], [-3.8, 5.56, 36.42], [-2.9, 8.25, 35.78], [-4.81, 7.22, 35.28], [-1.33, 7.22, 34.89], [-1.37, 5.16, 34.87], [2.07, 12.52, 34.5], [0.17, 13.54, 33.95], [1.04, 10.89, 33.41], [-0.88, 4.58, 32.88], [-3.01, 7.23, 32.47], [-3.03, 5.18, 32.47], [0.42, 12.51, 32.08], [-1.5, 8.26, 31.54], [-0.62, 10.89, 31.02], [-2.54, 4.6, 30.46], [-4.66, 7.22, 30.1], [0.92, 13.08, 30.08], [-1.26, 7.24, 29.64], [-3.15, 8.25, 29.14], [-2.25, 5.6, 28.52], [1.34, 12.5, 28.05], [-0.59, 9.86, 27.68], [-0.77, 7.86, 27.67], [-2.98, 7.27, 27.25], [1.05, 10.84, 26.82], [-1.4, 13.52, 38.11], [2.54, 4.62, 37.51], [0.11, 1.94, 37.24], [-5.2, 7.88, 37.34], [-1.7, 9.91, 36.88], [1.77, 2.91, 36.42], [2.68, 5.61, 35.78], [0.77, 4.58, 35.28], [-1.33, 12.5, 34.89], [-1.37, 10.45, 34.87], [-3.51, 9.88, 34.5], [0.17, 2.97, 33.95], [-4.53, 8.25, 33.41], [-0.88, 9.87, 32.88], [2.56, 4.59, 32.47], [-3.03, 10.47, 32.47], [0.43, 1.94, 32.08], [-1.48, 13.54, 31.54], [4.96, 8.26, 31.02], [-2.53, 9.87, 30.44], [0.95, 4.62, 30.08], [0.92, 2.55, 30.1], [-1.22, 12.48, 29.66], [2.49, 5.62, 29.1], [-2.26, 10.87, 28.52], [-4.32, 9.88, 28.08], [-0.71, 15.05, 27.75], [-0.68, 13.0, 27.72], [2.62, 4.54, 27.21], [-4.84, 8.2, 26.99], [-1.4, 2.95, 38.11], [2.54, 9.9, 37.51], [0.11, 7.22, 37.24], [0.38, 5.24, 37.34], [3.88, 7.26, 36.88], [1.77, 8.2, 36.42], [2.68, 10.9, 35.78], [0.77, 9.87, 35.28], [-1.33, 1.93, 34.89], [4.21, 7.8, 34.87], [2.07, 7.23, 34.5], [0.17, 8.26, 33.95], [1.04, 5.61, 33.41], [4.7, 7.22, 32.88], [2.56, 9.87, 32.47], [2.55, 7.82, 32.47], [0.42, 7.22, 32.07], [-1.49, 2.98, 31.56], [-0.62, 5.62, 31.0], [3.05, 7.21, 30.47], [0.93, 9.87, 30.13], [0.9, 7.8, 30.08], [-1.23, 1.96, 29.71], [2.45, 10.93, 29.2], [3.32, 8.22, 28.61], [1.3, 7.26, 28.09], [-0.56, 4.66, 27.75], [-0.74, 2.69, 27.82], [2.63, 9.86, 27.4], [0.95, 5.65, 26.76]], "largest_force_eV_per_A": 0.049}, "notes_on_the_results": {"warnings": ["BaSrTi₂O₆'s bare levels, and so the dipole, are those of its partly filled plane, and may be far from a real surface's. So may the line-up, where the crystals hardly bond.", "The Fermi level has reached r²SCAN's own conduction band, whose carriers hold it back, so the barriers are less sure. The edges are read just behind the relaxed atoms.", "The joined cell has rearranged, moving an atom of O in BaSrTi₂O₆ by 2.3 Å, and another search could end elsewhere."]}, "run_times": ["structure search with the learned potential PET-MAD and D3 (230 atoms): 560 s on 16 vCPUs (Intel Xeon).", "r²SCAN+rVV10 potentials and edges of a bulk crystal in our DFT code (10 atoms): 10 s on 16 vCPUs (AMD EPYC).", "HSE06 band edges of a bulk crystal in our DFT code (10 atoms): 11 s on 16 vCPUs (AMD EPYC).", "r²SCAN+rVV10 relaxation of a slab in our DFT code, 3 runs (90 to 230 atoms): 80 to 2,009 s each on 16 vCPUs (AMD EPYC).", "r²SCAN+rVV10 single point of a slab in our DFT code (230 atoms): 353 s on 60 vCPUs (Intel Xeon).", "r²SCAN+rVV10 single point of a slab in our DFT code, 2 runs (90 to 140 atoms): 49 to 196 s each on 16 vCPUs (AMD EPYC)."]}